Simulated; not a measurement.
{"series": "Adsorption of the compounds MCp2 on Si(111), with one H on each top Si atom", "what_changes": "the central atom M", "about": "These values are gathered from the members' own records, and the series may have further members that aren't given here. A pair of members is compared in the methods that have both. The methods disagree on it if two put it in opposite orders, each by more than any stated margin, and it's otherwise too close to tell if one is within that margin. Signs are counted likewise. A percentage is null where the mean size is within the margin. Agreement between methods doesn't show that they're right.", "quantities": [{"quantity": "adsorption energy, in eV", "methods_and_checks": ["Plane-wave PAW DFT, with one adsorbate in a periodic slab's cell. A learned potential proposed the poses, r²SCAN+rVV10 relaxed the best, and the other functionals took its lowest structure, which they relaxed again on metals and left as it was elsewhere, so another form may be lower in them. Each value is for the lowest structure found in which the adsorbate stays whole, counted from the clean slab and the free adsorbate, and is negative for binding. A member that reacted in every start, or in effect in its lowest structure, is missing. Reactions weren't searched for and no barrier was calculated, so a member with no remark on a lower product may be only metastable too. Members can also differ in their cell, as each one's coverage shows, and unlike surfaces in their slab's thickness and in how fully they're ended."], "members": [{"member": "MgCp2", "note": "0.9 per nm²; no bond to the surface; its class is unchecked against measurements", "r²SCAN+rVV10": -0.35, "rev-vdW-DF2": -0.37, "RPBE-D3": -0.38, "HSE06-D3": -0.49, "ωB97M-V": -0.45}, {"member": "CoCp2", "note": "0.9 per nm²; no bond to the surface; its class is unchecked against measurements; its own record has a doubt", "r²SCAN+rVV10": -0.4, "rev-vdW-DF2": -0.46, "RPBE-D3": -0.46, "HSE06-D3": -0.47}, {"member": "NiCp2", "note": "0.9 per nm²; no bond to the surface; its class is unchecked against measurements", "r²SCAN+rVV10": -0.36, "rev-vdW-DF2": -0.37, "RPBE-D3": -0.39, "HSE06-D3": -0.48, "ωB97M-V": -0.45}, {"member": "RuCp2", "note": "0.9 per nm²; no bond to the surface; its class is unchecked against measurements", "r²SCAN+rVV10": -0.39, "rev-vdW-DF2": -0.39, "RPBE-D3": -0.42, "HSE06-D3": -0.53, "ωB97M-V": -0.49}], "agreement": {"margin": 0.05, "all methods": {"on_each_member's_sign": {"agree": 4, "disagree": 0}, "on_each_pair's_order": {"agree": 0, "disagree": 1, "too_close_to_tell": 5}}, "rev-vdW-DF2 against r²SCAN+rVV10": {"on_each_member's_sign": {"agree": 4, "disagree": 0}, "on_each_pair's_order": {"agree": 0, "disagree": 0, "too_close_to_tell": 6}, "mean_difference": -0.0225, "mean_absolute_difference_as_percent_of_the_mean_size": 6.0, "mean_absolute_difference_in_changes_between_members_as_percent_of_their_mean_size": null}, "RPBE-D3 against r²SCAN+rVV10": {"on_each_member's_sign": {"agree": 4, "disagree": 0}, "on_each_pair's_order": {"agree": 0, "disagree": 0, "too_close_to_tell": 6}, "mean_difference": -0.0375, "mean_absolute_difference_as_percent_of_the_mean_size": 10.0, "mean_absolute_difference_in_changes_between_members_as_percent_of_their_mean_size": null}, "HSE06-D3 against r²SCAN+rVV10": {"on_each_member's_sign": {"agree": 4, "disagree": 0}, "on_each_pair's_order": {"agree": 0, "disagree": 0, "too_close_to_tell": 6}, "mean_difference": -0.117, "mean_absolute_difference_as_percent_of_the_mean_size": 31.3, "mean_absolute_difference_in_changes_between_members_as_percent_of_their_mean_size": null}, "ωB97M-V against r²SCAN+rVV10": {"on_each_member's_sign": {"agree": 3, "disagree": 0}, "on_each_pair's_order": {"agree": 0, "disagree": 0, "too_close_to_tell": 3}, "mean_difference": -0.0967, "mean_absolute_difference_as_percent_of_the_mean_size": 26.4, "mean_absolute_difference_in_changes_between_members_as_percent_of_their_mean_size": null}}}]}